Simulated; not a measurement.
{"material": "amorphous Si₅₃Mg₃₂Al₁₅ oxide", "family": "silicate, aluminate and oxynitride glasses", "design": {"Al": 15, "Mg": 32, "Sr": 0, "La": 0, "Y": 0, "Sc": 0, "Ta": 0, "Ti": 0, "nitrogen": 0}, "nominal_atomic_percent": {"Si": 20.34, "Mg": 12.28, "Al": 5.76, "O": 61.61}, "method": "One small cell of this glass, which a learned potential quenched from the melt. r²SCAN in the DFT code relaxed the atoms without spin, in a cell whose volume the potential had set, and HSE06 was run on the result. A gap lies between a cell's highest filled and lowest empty levels at Γ, so tail and defect states count. The formation energy is from the elements' crystals and O₂ and N₂ molecules, with no correction. The quench is many orders of magnitude faster than any real melt's, and the glass has no hydrogen or pores, so a deposited film may be denser or lighter. This composition may crystallise or unmix when it is really melted.", "check_against_measurements": "None of these values has been checked against measurements.", "atoms_in_the_cell": {"Al": 4, "Mg": 10, "O": 48, "Si": 16}, "shows_crystalline_order": false, "formation_energy_ev_per_atom": -2.942, "r2scan_gap_ev": 4.428, "hse06_gap_ev": 5.545, "relaxation": {"converged": true, "steps": 8, "energy_change_ev": -0.105, "largest_force_left_ev_per_angstrom": 0.024}, "structure_from_the_learned_potential": {"cubic_cell_side_angstrom": 10.095, "positions_angstrom": {"Al": [[5.556, 6.077, 1.387], [8.26, 0.333, 9.057], [2.256, 2.906, 3.321], [9.813, 6.459, 6.782]], "Mg": [[3.863, 6.453, 6.274], [1.961, 9.868, 3.035], [0.205, 1.116, 1.234], [8.722, 9.022, 6.899], [3.297, 7.982, 0.759], [2.692, 6.116, 3.55], [3.356, 1.325, 0.709], [7.872, 7.118, 9.922], [0.015, 3.899, 9.152], [7.049, 1.912, 6.404]], "O": [[1.717, 9.65, 4.875], [1.165, 3.013, 4.671], [1.399, 5.036, 0.06], [8.273, 3.763, 9.637], [7.15, 10.05, 5.948], [6.342, 3.349, 4.62], [6.373, 0.007, 2.094], [1.958, 7.655, 9.495], [3.976, 5.636, 7.978], [6.318, 2.247, 0.681], [10.008, 5.047, 5.855], [2.335, 7.019, 5.221], [5.623, 7.819, 6.166], [1.864, 7.5, 2.354], [7.923, 2.035, 2.88], [7.249, 1.648, 8.372], [7.034, 6.456, 4.389], [7.346, 6.51, 1.721], [3.716, 10.002, 9.364], [0.74, 1.975, 9.603], [3.76, 5.895, 0.969], [9.633, 0.463, 7.863], [5.113, 9.419, 4.243], [0.227, 9.413, 2.049], [6.093, 6.122, 9.65], [9.396, 7.105, 3.238], [8.458, 4.596, 3.3], [8.445, 0.803, 0.656], [0.381, 8.064, 6.558], [8.672, 2.827, 5.319], [7.943, 8.764, 8.825], [3.358, 3.22, 0.449], [4.243, 5.284, 4.668], [3.692, 9.849, 2.014], [6.332, 5.472, 6.928], [5.767, 3.7, 8.635], [2.156, 4.501, 2.492], [5.585, 4.695, 2.511], [2.217, 0.995, 7.531], [2.933, 8.614, 7.069], [9.982, 6.011, 8.476], [8.21, 7.157, 6.555], [4.732, 0.247, 6.797], [5.045, 7.756, 2.003], [9.854, 7.088, 0.697], [0.384, 2.908, 7.266], [3.962, 2.816, 3.714], [1.774, 1.603, 2.256]], "Si": [[0.881, 6.553, 9.673], [8.048, 6.177, 3.13], [5.085, 9.26, 2.62], [5.465, 5.28, 8.366], [7.835, 3.266, 3.935], [6.945, 2.933, 9.399], [5.648, 9.444, 5.776], [2.774, 4.594, 0.94], [0.277, 7.817, 2.119], [3.429, 10.002, 7.791], [1.816, 8.421, 5.855], [0.094, 3.476, 5.726], [7.214, 1.279, 1.622], [0.791, 1.49, 8.06], [4.97, 4.069, 3.865], [6.809, 6.672, 5.971]]}}, "structure_relaxed_by_dft": {"cubic_cell_side_angstrom": 10.095, "positions_angstrom": {"Al": [[5.567, 6.042, 1.413], [8.252, 0.346, 9.039], [2.246, 2.874, 3.318], [9.84, 6.478, 6.778]], "Mg": [[3.898, 6.337, 6.276], [1.968, 9.855, 3.035], [0.24, 1.063, 1.188], [8.741, 9.043, 6.877], [3.266, 7.862, 0.892], [2.616, 6.061, 3.632], [3.398, 1.344, 0.688], [7.859, 7.162, 9.961], [0.033, 3.918, 9.169], [6.971, 1.896, 6.401]], "O": [[1.762, 9.606, 4.862], [1.165, 3.006, 4.687], [1.413, 5.052, 0.09], [8.28, 3.788, 9.627], [7.158, 10.056, 5.907], [6.312, 3.314, 4.664], [6.351, 0.007, 2.029], [1.967, 7.685, 9.583], [3.961, 5.655, 8.036], [6.327, 2.273, 0.667], [10.001, 5.068, 5.826], [2.36, 6.989, 5.306], [5.638, 7.848, 6.161], [1.843, 7.444, 2.412], [7.872, 2.036, 2.883], [7.254, 1.672, 8.359], [7.04, 6.451, 4.416], [7.345, 6.503, 1.749], [3.769, 0.123, 9.265], [0.737, 1.977, 9.573], [3.78, 5.868, 0.991], [9.616, 0.487, 7.839], [5.114, 9.415, 4.2], [0.248, 9.38, 2.037], [6.112, 6.119, 9.673], [9.393, 7.089, 3.258], [8.436, 4.58, 3.316], [8.45, 0.823, 0.642], [0.406, 8.088, 6.569], [8.657, 2.822, 5.317], [7.959, 8.776, 8.827], [3.361, 3.226, 0.453], [4.208, 5.207, 4.66], [3.677, 9.798, 1.967], [6.294, 5.515, 6.94], [5.753, 3.714, 8.63], [2.174, 4.473, 2.514], [5.611, 4.632, 2.515], [2.176, 1.058, 7.412], [2.953, 8.683, 7.098], [10.05, 6.011, 8.463], [8.226, 7.168, 6.577], [4.744, 0.324, 6.699], [5.065, 7.732, 2.015], [9.831, 7.071, 0.701], [0.337, 2.953, 7.272], [3.961, 2.749, 3.671], [1.767, 1.579, 2.247]], "Si": [[0.896, 6.563, 9.693], [8.045, 6.168, 3.156], [5.08, 9.247, 2.581], [5.448, 5.301, 8.399], [7.796, 3.254, 3.951], [6.954, 2.955, 9.388], [5.655, 9.456, 5.73], [2.782, 4.583, 0.964], [0.277, 7.781, 2.127], [3.43, 0.023, 7.721], [1.862, 8.42, 5.885], [0.08, 3.487, 5.721], [7.207, 1.29, 1.597], [0.771, 1.519, 8.024], [4.945, 4.013, 3.847], [6.82, 6.702, 5.996]]}}, "run_times": ["a learned potential's quench at 7 K/ps in LAMMPS, 4 melts to a run, 4 runs (399 to 401 atoms): 3,606 to 3,972 s each on 4 vCPUs (AMD EPYC).", "a learned potential's quench of 6 small cells in LAMMPS (78 atoms): 315 s on 4 vCPUs (AMD EPYC).", "r²SCAN relaxation, 6 runs (78 to 81 atoms): 30 to 50 s each on 16 vCPUs (Intel Xeon).", "r²SCAN single point, 6 runs (78 to 81 atoms): 8 to 13 s each on 16 vCPUs (Intel Xeon).", "HSE06 single point, 6 runs (78 to 81 atoms): 18 to 32 s each on 16 vCPUs (Intel Xeon)."]}